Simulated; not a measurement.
{"formula": "Fr2As2P", "space_group": "Fmmm", "property": "orbital make-up of the electronic states", "method": {"name": "r²SCAN+rVV10, with Löwdin's projections of the states", "program": "our DFT code", "known_error": "In our tests on 61 crystals, our DFT code and VASP agreed within 0.05 eV on a centre and 1 point on a share nine times in ten, but another choice of orbitals often changes a share by 10 to 60% of itself, and typically moves a centre by 0.1 eV, or by 0.3 for an early metal's d and 0.7 for a metal's p."}, "notes": ["Our DFT code projects the states on free atoms' orbitals, made orthogonal by Löwdin's method, and our own script averages over energy, so counts and shares are approximate.", "A shell's centre is the mean energy of the middle 80% of its filled states, over all its element's atoms, and its marks are the means around their 10% and 90% points. Its count includes its share of the bonds, so a formally empty shell has one too.", "Energies are from the valence-band top, and states are counted down to −17 eV. A shell may have gaps between its marks, so its centre is a mean and needn't be a level. Weight in a distant band can pull a mark far out, and the centre too.", "The shares of the highest filled and the lowest empty state are means over any states that are degenerate with them. Those within 0.3 eV can differ, since a flatter band nearby can outweigh that state.", "The rest of the states lies in shells that aren't named, such as most elements' outer s, or in no orbital, as between the atoms. Most metals' empty p shells aren't projected on, so their neighbours' counts and shares take in part of that weight.", "The values leave out spin–orbit coupling.", "The remaining notes are on the crystal's structure and ground state.", "Nearly all the compounds of Fr from which the hull is built are copies of like elements' compounds, so a missing competing phase is likelier than usual."], "caution": "The crystal's structure or ground state is in some doubt; see the notes after the results.", "structure": {"cell": {"a": 9.633, "b": 10.493, "c": 15.647}, "sites": [["Fr", "8f", 0.25, 0.25, 0.25], ["Fr", "8h", 0, 0.2199, 0], ["As", "16n", 0.2045, 0, 0.4237], ["P", "8i", 0, 0, 0.3514]], "relaxed_in": "r²SCAN+rVV10", "starting_structure": "a guess, made by putting other elements into another crystal's structure, with its cell estimated from like compounds, by learned potentials and a fit to DFT's volumes"}, "values": {"filled_shells": {"As 4s": {"electrons_per_atom": 1.7, "centre_eV": -10.73, "lower_mark_eV": -13.6, "upper_mark_eV": -5.4}, "As 4p": {"electrons_per_atom": 3.7, "centre_eV": -2.93, "lower_mark_eV": -8.3, "upper_mark_eV": -0.5}, "P 3p": {"electrons_per_atom": 3.8, "centre_eV": -2.98, "lower_mark_eV": -8.3, "upper_mark_eV": -0.7}}, "shares_within_0.3_eV_of_the_valence_band_top_percent": {"As 4p": 55, "P 3p": 36, "the rest": 9}, "shares_within_0.3_eV_of_the_conduction_band_bottom_percent": {"As 4p": 48, "As 4s": 13, "P 3p": 10, "the rest": 30}, "shares_of_the_highest_filled_state_percent": {"As 4p": 95, "the rest": 5}, "shares_of_the_lowest_empty_state_percent": {"As 4p": 44, "As 4s": 15, "P 3p": 7, "the rest": 34}}, "ground_state": {"method": "r²SCAN+rVV10", "program": "our DFT code", "energy_above_hull_meV_per_atom": 20, "magnetic_order": "none"}, "notes_on_the_results": {"notes": ["The remaining notes are on the crystal's structure and ground state.", "At its size, the gap in r²SCAN+rVV10 is typically 20 to 40% too narrow, by our tests, and can be under half the real one."]}, "run_times": {"this_property": ["Our DFT code, r²SCAN+rVV10 single point with density of states (10 atoms, 5×5×5 k-mesh, 9×9×9 k-mesh for the density of states): 2.0 min on 16 vCPUs (Intel Xeon)."]}}